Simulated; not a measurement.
{"formula": "FrCuCl3", "space_group": "C2/c", "property": "band gap", "method": {"name": "HSE06, without phonons or spin–orbit coupling, but for the values that name the coupling", "program": "dft", "known_error": "In our tests on 44 magnetic insulators of 3d metals, HSE06 missed the measured gap, mostly an edge of absorption, by 0.7 eV on average, and was usually too wide."}, "notes": ["Whether the gap is direct is judged in the zone of the magnetic cell, which is twice as large as the crystal's primitive cell and folds its bands.", "Excitations within a partly filled d shell can absorb light far below this gap.", "That is with the moments along c, and is only an estimate, since a magnet's band edges may be other states in the two methods.", "The remaining notes are on the crystal's structure and ground state.", "Nearly all the compounds of Fr from which the hull is built are copies of like elements' compounds, so a missing competing phase is likelier than usual.", "r²SCAN+rVV10 can choose the wrong magnetic order, or give one to a crystal that really has none."], "structure": {"cell": {"a": 7.29, "b": 12.346, "c": 6.074, "beta": 94.83}, "sites": [["Fr", "4e", 0, 0.3367, 0.25], ["Cu", "4a", 0, 0, 0], ["Cl", "4e", 0, 0.855, 0.25], ["Cl", "8f", 0.2352, 0.0818, 0.2153]], "relaxed_in": "r²SCAN+rVV10", "starting_structure": "a guess, made by putting other elements into another crystal's structure, with its cell estimated from like compounds, by learned potentials and a fit to DFT's volumes"}, "values": {"band_gap_eV": 2.73, "gap_type": "direct", "least_direct_gap_eV": 2.73, "band_gap_with_spin_orbit_eV": 2.72, "sizes_of_the_largest_moments_within_atomic_spheres_μB": {"Cu": 0.67, "Cl": 0.13}}, "ground_state": {"method": "r²SCAN+rVV10", "program": "dft", "energy_above_hull_meV_per_atom": 0, "band_gap_eV": 0.88, "band_gap_with_spin_orbit_eV": 0.87, "magnetic_order": "antiferromagnetic"}, "notes_on_the_results": {"notes": ["The gap with spin–orbit coupling is HSE06's, less the 0.01 eV that the coupling takes from the gap in r²SCAN+rVV10 on this structure."]}, "run_times": {"this_property": ["HSE06 single point with band energies (20 atoms, 8 k-points, bands at 2 k-points, spin-polarised): 46 s on 32 vCPUs (Intel Xeon)."]}}